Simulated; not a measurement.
{"formula": "Sr6TiIr2O12", "space_group": "C2/m", "property": "orbital make-up of the electronic states", "method": {"name": "r²SCAN, with Löwdin's projections of the states", "program": "Our DFT code (and our DFT code for the ground state's spin–orbit coupling)", "known_error": "In our tests on 61 crystals, our DFT code and VASP agreed within 0.05 eV on a centre and 1 point on a share nine times in ten, but another choice of orbitals often changes a share by 10 to 60% of itself, and typically moves a centre by 0.1 eV, or by 0.3 for an early metal's d and 0.7 for a metal's p."}, "notes": ["Our DFT code projects the states on free atoms' orbitals, made orthogonal by Löwdin's method, and our own script averages over energy, so counts and shares are approximate.", "A shell's centre is the mean energy of the middle 80% of its filled states, over all its element's atoms, and its marks are the means around their 10% and 90% points. Its count includes its share of the bonds, so a formally empty shell has one too.", "What a shell has below the lowest energy that is counted, as in the 2s bands of N, O and F, is left out, so its count can be short.", "Energies are from the Fermi level, and states are counted down to −12 eV. A shell may have gaps between its marks, so its centre is a mean and needn't be a level. Weight in a distant band can pull a mark far out, and the centre too.", "Densities of states are of both spins, and are converged to about 5%, except beside narrow peaks and in dips. Those at the Fermi level are averaged over about 0.1 eV, so beside a steep edge they take in its tail.", "The rest of the states lies in shells that aren't named, such as most elements' outer s, or in no orbital, as between the atoms. Most metals' empty p shells aren't projected on, so their neighbours' counts and shares take in part of that weight.", "The empty d shell of Sr is projected on for the shares, and not for the counts.", "The d shell of Sr is wide enough to take in part of the neighbours' states, so its weight at the Fermi level can be too high.", "These states are calculated without spin–orbit coupling, which would split Ir 5d.", "The remaining notes are on the crystal's structure and ground state.", "Without a U, r²SCAN can turn an insulating oxide or halide with moments into a metal.", "The magnetic orders were compared without spin–orbit coupling, which is strong on Ir, and can change which is lowest.", "r²SCAN can give a metal moments that are too large, or that the real one lacks, and can choose the wrong order."], "caution": "The crystal's structure or ground state is in some doubt; see the notes after the results.", "values": {"filled_shells": {"Ti 3d": {"electrons_per_atom": 2.1, "centre_eV": -4.68, "lower_mark_eV": -6.9, "upper_mark_eV": -2.4}, "Ir 5d": {"electrons_per_atom": 6.7, "centre_eV": -3.94, "lower_mark_eV": -7.4, "upper_mark_eV": -0.4}, "O 2p": {"electrons_per_atom": 5.1, "centre_eV": -3.72, "lower_mark_eV": -6.5, "upper_mark_eV": -1.7}}, "states_at_the_fermi_level_per_eV_per_atom": null, "mean_states_per_eV_per_atom_in_ranges_from_the_fermi_level": {"−1.5 to 0 eV": 0.3, "−0.3 to 0 eV": 0.27, "0 to 0.3 eV": 0.17, "0 to 1.5 eV": 0.066}, "shares_at_the_fermi_level_percent": {"Ir 5d": 55, "O 2p": 37, "Sr 4d": 4, "Ti 3d": 3, "the rest": 2}, "states_at_the_fermi_level_per_eV_per_atom_of_its_element": null}, "structure": {"cell": {"a": 16.535, "b": 5.509, "c": 6.907, "beta": 113.51}, "sites": [["Sr", "4i", 0.1177, 0, 0.7069], ["Sr", "4i", 0.2154, 0, 0.2917], ["Sr", "4i", 0.4514, 0, 0.7074], ["Ti", "2a", 0, 0, 0], ["Ir", "4i", 0.3341, 0, 0.9997], ["O", "4e", 0.25, 0.25, 0], ["O", "4i", 0.0527, 0, 0.3171], ["O", "4i", 0.2806, 0, 0.6743], ["O", "4i", 0.3891, 0, 0.3246], ["O", "8j", 0.0822, 0.248, 0.0003]], "relaxed_in": "r²SCAN", "starting_structure": "a guess, made by putting other elements into another crystal's structure, and relaxing or resizing it with learned potentials"}, "ground_state": {"method": "r²SCAN", "program": "Our DFT code, and our DFT code for spin–orbit coupling, in r²SCAN's locally collinear form", "energy_above_hull_meV_per_atom": 0, "magnetic_order": "ferromagnetic"}, "notes_on_the_results": {"notes": ["No value is given for the states at the Fermi level, since the states vary too steeply with energy there for an average to describe them.", "Within 1.5 eV of the Fermi level the density of states, per eV and atom and averaged over about 0.1 eV, is highest (0.63) at −0.55 eV. It stays above half of that from −0.83 to −0.28 eV. Unaveraged, it is under 0.002, as in a gap or a very light band, from about +0.54 to +1.24 eV.", "The remaining notes are on the crystal's structure and ground state.", "A distortion to a lower symmetry strains the crystal by up to 0.8% and shifts atoms by up to 0.03 Å, which is averaged out in the structure that is given.", "The ground state's Fermi level lies about 0.5 eV below a gap of about 0.7 eV, with 2 holes between them for every 21 atoms.", "Spin–orbit coupling takes the ground state's largest spin moment from 0.45 to 0.28 μB.", "The run with the coupling was started afresh, and also from larger moments. The starts ended within 0.1 meV per atom of each other, and the first is given. The spins' common axis was held where it started, and another may be lower in energy.", "With spin–orbit coupling, Ir's spin density can point many ways within each atom, and r²SCAN has no unique form for that. The run with it takes the locally collinear form, which follows the spin's direction at each point. The gap and Ir's spin can depend strongly on that choice, and on the code. The projected form, which is our DFT code's default and takes only the spin along one axis, tends to give narrower gaps, and the multicollinear form wider ones. None is known to be the most accurate."]}, "run_times": {"this_property": ["Our DFT code, r²SCAN single point with density of states, 2 runs (84 atoms, 72 k-points, 385-point k-mesh for the density of states, spin-polarised): 33 to 34 min each on 32 vCPUs (AMD EPYC).", "Of these, the runs added for the analysis of the shells (methods run: r²SCAN) used 18 vCPU-hours.", "Of these, the runs added for the analysis of the Fermi level (methods run: r²SCAN) used 17 vCPU-hours.", "A calculation may also rest on runs that weren't added for it."]}}